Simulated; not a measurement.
{"material": "P6₃/m Nb₃S₄(10-10) on I-42d AgGaS₂(101)", "family": "metals on semiconductors and insulators", "design": {"substrate": "AgGaS2", "film": "Nb3S4", "fit": 1}, "method": "One abrupt interface between two stoichiometric slabs in vacuum, at 0 K, with the film strained to the substrate. Indices are on the axes of each space group's standard setting. Each crystal was relaxed beforehand in r²SCAN+rVV10 in VASP. The learned potential PET-MAD ranked its faces and endings, and with D3 chose the arrangement, and but for magnetic metals and some other magnets set the film's thinning and inner displacements and each slab's far face, which DFT holds as they are. r²SCAN+rVV10 in our DFT code (PAW, 480 eV, dipole correction) relaxed up to 6 Å on each side of the interface, and the same atoms of each slab alone, for up to three pairs of endings. The values are those of the pair with the highest work of separation less the cost of its two cuts, which is the potential's less what the bare slabs gain in DFT. Band edges are those of the unstrained bulk crystals in HSE06, plus any spin–orbit shift from r²SCAN in VASP, lined up by the atoms' potentials in each slab's middle, and followed to the interface along any field there.", "check_against_measurements": {"summary": "The barriers were compared with published measurements on 249 pairs, whatever face was measured and with a pair's two barriers related by its measured gap, and were 0.45 eV off for electrons and 0.53 for holes (root mean square), with the largest misses on wide gaps. Their differences between two substrates under one metal beat predicting none, though for electrons only narrowly without the gaps of over 5 eV, but those between two metals on one substrate didn't: they were 0.44 eV off against 0.38, though 70% of those measured at 0.2 eV or more had the right sign. The works were compared with those of 62 pairs, mostly from liquid drops on ceramics or glass and then raised by 28% (the median by which the solid metals' calculated surface energies exceed their liquids' measured surface tensions), and were 0.76 J/m² too high on average, most of all on nitrides, SiC and diamond, and their differences were worse than predicting none (1.04 against 0.54 J/m²). The dipole is unchecked. Where two metals' barriers were calculated to differ by 0.65 eV or more, the measured difference was typically a third of that, so a ranking of metals is the calculation's, and may not hold in real contacts. The 25 electron barriers that were calculated at 0.6 eV or less, with 1.5 eV or more for holes, were 0.5 eV too low on average. About a fifth of the library was added after this comparison: most of its magnets, ordered alloys and semimetals, every crystal of over 24 atoms, and those with Pr, Nd or a noble gas. Eleven electron barriers with those metals, seven of them Cr's, were then 0.77 eV off, or 0.43 without Cr on BN, which was 2.2 eV too low. Three more were stopped unfinished.", "properties": {"electron barrier": {"bar": "missed, with an error in a change of substrate of 0.63 eV, against a bar of 0.40 and 1.31 for predicting no change", "least_change_taken_as_resolved": "0.65 eV"}, "hole barrier": {"bar": "missed, with an error in a change of substrate of 0.80 eV, against a bar of 0.40 and 1.71 for predicting no change", "least_change_taken_as_resolved": "0.8 eV"}}, "failed": {"a barrier's change between two metals on one substrate": "an error of 0.44 eV, against a bar of 0.40 and 0.38 for predicting no change", "work of separation": "an error in a change of 1.04 J/m², against a bar of 0.45 and 0.54 for predicting no change"}}, "known_limit": "Against measurements of liquid metals on crystals with a gap, this method's works of separation did worse than predicting no change. They are those of ideal, clean faces, and can be many times the measured ones, above all on diamond, SiC and nitrides. Our DFT code often warns that a k-mesh, which is shifted off Γ, lacks the crystal's symmetry. For 107 bulk crystals with that warning, the HSE06 gaps were within 0.1 eV of VASP's. Its effect on the slabs is untested.", "warnings": ["Nothing tests how far the two crystals would react in time, or whether this interface could be grown. Other faces, endings or oxygen contents can give very different values."], "caution": "Some of these results are doubtful; see the notes after them.", "substrate": {"formula": "AgGaS2", "space_group": "I-42d", "lattice_lengths_A": [5.735, 5.735, 10.313], "face": "(101)", "cells_in_the_ending": 1, "outer_planes_before_relaxing": "S, Ga at 0.4 Å, S at 1.1 Å, Ga at 1.7 Å", "on_the_relaxed_bare_face": "each element's outermost atom lies at a depth of 0.0 Å for S, 1.0 Å for Ga and 2.8 Å for Ag", "hse06_gap_eV": 2.27, "r2scan_rvv10_gap_without_spin_orbit_coupling_eV": 1.56, "spin_orbit_coupling_included": true, "bare_ionisation_energy_eV": 6.58, "bare_electron_affinity_eV": 4.31}, "film": {"formula": "Nb3S4", "space_group": "P6_3/m", "lattice_lengths_A": [9.586, 9.586, 3.385], "face": "(10-10)", "cells_in_the_ending": 1, "outer_planes_before_relaxing": "Nb, S at 0.5 Å, S at 1.4 Å, Nb at 1.9 Å", "on_the_relaxed_bare_face": "each element's outermost atom lies at a depth of 0.0 Å for Nb and 0.3 Å for S", "note": "The lattice lengths are the unstrained crystal's, and the bare levels the strained film's.", "bare_work_function_eV": 3.68}, "fit": "3 cells of Nb₃S₄(10-10) on 3 of AgGaS₂(101), with [1-213] along [1-3-1], in 101.5 Å² and 204 atoms; the film is strained by +3.7% and +0.5% in the plane and −1.6% along its normal", "values": {"electron_barrier_eV": 1.29, "hole_barrier_eV": 0.98, "work_of_separation_J_per_m2": 1.1, "shortest_distance_across_A": 2.41, "interface_dipole_eV": -1.92}, "standard_errors": {}, "definitions": {"electron_barrier_eV": "The substrate's conduction edge less the Fermi level.", "hole_barrier_eV": "The Fermi level less the substrate's valence edge.", "work_of_separation_J_per_m2": "The energy to part the interface into two relaxed slabs, with the film still strained.", "shortest_distance_across_A": "The shortest distance between an atom of the substrate and one of the film.", "interface_dipole_eV": "How far joining raises the film's levels against the substrate's, from where a common vacuum level puts them."}, "search": ["the learned potential PET-MAD, with D3's dispersion, relaxed 128 placings of 4 pairs of endings, and has a work of separation of 1.25 J/m² for this one", "AgGaS₂ ends, before relaxing and in one cell of its face, in S, Ga at 0.4 Å, S at 1.1 Å, Ga at 1.7 Å", "Nb₃S₄ ends, before relaxing and in one cell of its face, in Nb, S at 0.5 Å, S at 1.4 Å, Nb at 1.9 Å"], "other_endings": ["in the same DFT with AgGaS₂ ending in Ag, S at 0.6 Å, Ag at 1.3 Å, S at 2.1 Å, which ranks 0.09 J/m² behind: electron barrier 0.39 eV, hole barrier 1.88 eV, dipole −0.66 eV and work of separation 1.00 J/m², with a bare ionisation energy of 6.22 eV for AgGaS₂ and Nb–S nearest across (its joined cell's furthest atom, of Ag, moved 1.53 Å; less sure, for a rearranged joined cell)", "in the same DFT with AgGaS₂ ending in Ag, S at 0.6 Å, Ag at 1.3 Å, S at 2.1 Å and Nb₃S₄ ending in S, S₂ at 0.4 Å, Nb at 0.7 Å, Nb₂ at 1.8 Å, which ranks 0.65 J/m² behind: electron barrier 1.26 eV, hole barrier 1.01 eV, dipole −0.22 eV and work of separation 0.43 J/m², with a bare ionisation energy of 6.22 eV for AgGaS₂, a bare work function of 4.98 eV for Nb₃S₄ and S–Ag nearest across (its joined cell's furthest atom, of Ag, moved 1.21 Å; less sure, for a rearranged joined cell)"], "bonding": "shortest distance across 2.41 Å (Nb–S, the film's atom first); contacts within 1.17 times their covalent radii and 0.7 Å of both atoms' shortest: Nb–S 4.9 per nm² at 2.41–2.90 Å, Nb–Ga 3.0 per nm² at 2.69–2.96 Å", "structure": {"cell_A": [[8.602, 5.9, 0.0], [-8.602, 5.9, 0.0], [0.0, 0.0, 53.76]], "symbols": "Ag S Ag S Ga S Ga S Ag S Ag S Ga S Ga S Ag S Ag S Ga S Ga S Ag S Ag S Ga S Ga S Ag S Ag S Ga S Ga S Ag S Ag S Ga S Ga S Ag S Ag S Ga S Ga S Ag S Ag S Ga S Ga S Ag S Ag S Ga S Ga S Ag S Ag S Ga S Ga S Ag S Ag S Ga S Ga S Ag S Ag S Ga S Ga S Ag S Ag S Ga S Ga S Ag S Ag S Ga S Ga S Ag S Ag S Ga S Ga S S S S Nb Nb Nb Nb S S S Nb S S Nb S S S Nb Nb Nb Nb S S S Nb S S Nb S S S Nb Nb Nb Nb S S S Nb S S Nb S S S Nb Nb Nb Nb S S S Nb S S Nb S S S Nb Nb Nb Nb S S S Nb S S Nb S S S Nb Nb Nb Nb S S S Nb S S Nb", "substrate_atoms": 120, "positions_from_the_learned_potential_A": [[-0.18, 10.18, 7.23], [-4.86, 5.69, 6.77], [2.59, 7.01, 8.02], [1.55, 9.27, 8.55], [-5.65, 5.21, 8.81], [-1.19, 6.99, 9.54], [-0.0, 8.84, 10.19], [-4.31, 4.65, 10.61], [2.89, 6.56, 11.41], [1.22, 8.38, 12.05], [-5.73, 4.3, 12.68], [-1.43, 6.23, 13.5], [-0.0, 7.95, 13.93], [-4.08, 3.87, 14.56], [-0.0, 11.59, 15.19], [1.43, 7.41, 15.62], [2.87, 9.34, 16.44], [-7.39, 5.26, 17.06], [-0.0, 7.09, 17.69], [-4.3, 3.12, 18.51], [-0.0, 10.73, 18.94], [1.65, 6.66, 19.57], [2.87, 8.48, 20.2], [1.43, 10.2, 20.63], [-0.0, 6.23, 21.45], [-1.65, 8.05, 22.08], [-0.0, 9.87, 22.7], [1.43, 5.9, 23.52], [2.87, 7.62, 23.96], [1.65, 9.44, 24.58], [-5.73, 5.37, 25.21], [-1.4, 7.11, 25.62], [-0.06, 9.09, 26.44], [-4.47, 4.86, 27.04], [2.98, 6.69, 27.96], [1.47, 8.69, 28.4], [-5.66, 4.46, 28.98], [-1.48, 6.39, 29.86], [0.37, 8.14, 30.34], [-4.32, 3.71, 30.63], [2.69, 4.28, 7.23], [6.6, 5.69, 6.77], [-3.15, 7.01, 8.02], [4.42, 3.37, 8.55], [5.82, 5.21, 8.81], [-6.92, 6.99, 9.54], [2.86, 2.94, 10.19], [-1.44, 10.55, 10.61], [-2.85, 6.56, 11.41], [-4.52, 8.38, 12.05], [5.73, 4.3, 12.68], [-7.17, 6.23, 13.5], [2.87, 2.05, 13.93], [-1.22, 9.77, 14.56], [2.87, 5.69, 15.19], [-4.3, 7.41, 15.62], [-2.87, 9.34, 16.44], [4.08, 5.26, 17.06], [-5.73, 7.09, 17.69], [-1.43, 9.02, 18.51], [2.87, 4.83, 18.94], [-4.08, 6.66, 19.57], [-2.87, 8.48, 20.2], [4.3, 4.3, 20.63], [-5.73, 6.23, 21.45], [1.22, 2.15, 22.08], [2.87, 3.97, 22.7], [-4.3, 5.9, 23.52], [-2.87, 7.62, 23.96], [4.52, 3.54, 24.58], [5.73, 5.37, 25.21], [1.46, 1.21, 25.64], [2.7, 3.28, 26.45], [7.03, 5.1, 27.08], [-2.82, 6.66, 27.64], [-4.22, 8.65, 28.24], [5.86, 4.34, 28.87], [-6.67, 6.3, 29.8], [-5.13, 7.96, 30.3], [-1.39, 9.72, 30.62], [-3.05, 4.28, 7.23], [0.87, 5.69, 6.77], [-0.28, 1.11, 8.02], [-1.32, 3.37, 8.55], [0.08, 5.21, 8.81], [4.55, 6.99, 9.54], [-2.87, 2.94, 10.19], [1.43, 4.65, 10.61], [0.02, 0.66, 11.41], [-1.65, 2.48, 12.05], [-0.0, 4.3, 12.68], [4.3, 6.23, 13.5], [-2.87, 2.05, 13.93], [1.65, 3.87, 14.56], [-2.87, 5.69, 15.19], [-1.43, 1.51, 15.62], [-0.0, 3.44, 16.44], [-1.65, 5.26, 17.06], [5.73, 7.09, 17.69], [1.43, 3.12, 18.51], [-2.87, 4.83, 18.94], [7.39, 6.66, 19.57], [-0.0, 2.58, 20.2], [-1.43, 4.3, 20.63], [5.73, 6.23, 21.45], [4.08, 8.05, 22.08], [-2.87, 3.97, 22.7], [7.17, 5.9, 23.52], [-0.0, 1.72, 23.96], [-1.22, 3.54, 24.58], [-0.0, 5.37, 25.21], [4.24, 7.02, 25.7], [-2.83, 3.0, 26.51], [1.05, 5.04, 27.15], [0.41, 0.74, 27.89], [-1.3, 2.58, 28.56], [-0.35, 4.61, 28.96], [4.58, 5.99, 29.86], [5.39, 8.05, 29.65], [1.5, 4.86, 30.28], [4.4, 6.1, 46.99], [-4.59, 8.59, 46.68], [-6.61, 5.73, 46.53], [1.54, 2.22, 46.09], [6.22, 5.67, 45.41], [3.39, 4.76, 45.24], [-6.24, 6.29, 44.12], [1.94, 2.84, 43.83], [-0.23, 11.58, 43.9], [5.2, 4.32, 43.62], [6.49, 6.04, 42.09], [-6.45, 6.05, 41.59], [4.43, 6.11, 40.72], [0.09, 0.22, 40.22], [1.43, 2.0, 38.81], [6.86, 6.55, 38.41], [4.71, 3.51, 38.34], [4.28, 5.94, 38.12], [-5.34, 7.48, 37.2], [0.47, 0.72, 36.94], [5.18, 4.22, 36.03], [4.74, 6.65, 35.8], [2.59, 3.63, 35.77], [-6.31, 6.2, 35.33], [-4.98, 7.98, 33.97], [5.04, 4.06, 33.42], [1.58, 2.21, 32.59], [2.94, 4.12, 32.12], [1.53, 8.07, 46.99], [1.15, 4.66, 46.68], [-0.87, 1.79, 46.53], [-1.32, 4.19, 46.09], [3.35, 7.64, 45.41], [0.52, 6.72, 45.24], [-0.51, 2.35, 44.12], [-0.92, 4.81, 43.83], [5.5, 7.65, 43.9], [2.34, 6.29, 43.62], [3.62, 8.0, 42.09], [-0.71, 2.12, 41.59], [1.56, 8.07, 40.72], [-2.77, 2.19, 40.22], [-1.44, 3.97, 38.81], [4.0, 8.52, 38.41], [1.84, 5.47, 38.34], [1.41, 7.91, 38.12], [0.38, 3.55, 37.2], [-2.4, 2.69, 36.93], [2.3, 6.2, 36.02], [1.87, 8.63, 35.8], [-0.3, 5.6, 35.74], [-0.57, 2.27, 35.33], [0.78, 4.06, 33.97], [2.16, 6.08, 33.4], [-1.23, 4.17, 32.54], [0.11, 6.1, 32.01], [-1.33, 10.04, 46.99], [-1.72, 6.62, 46.68], [-3.74, 3.76, 46.53], [-4.19, 6.15, 46.09], [0.48, 9.6, 45.41], [-2.35, 8.69, 45.24], [-3.37, 4.32, 44.12], [-3.79, 6.77, 43.83], [2.64, 9.62, 43.9], [-0.53, 8.25, 43.62], [0.75, 9.97, 42.09], [-3.58, 4.08, 41.59], [-1.31, 10.04, 40.72], [-5.64, 4.15, 40.22], [-4.31, 5.93, 38.81], [1.13, 10.49, 38.41], [-1.02, 7.44, 38.34], [-1.46, 9.87, 38.12], [-2.48, 5.51, 37.2], [-5.27, 4.65, 36.93], [-0.56, 8.16, 36.03], [-0.99, 10.59, 35.8], [-3.14, 7.55, 35.75], [-3.45, 4.23, 35.32], [-2.14, 6.01, 33.89], [-0.74, 7.97, 33.4], [-4.16, 6.17, 32.51], [-2.8, 8.1, 32.06]], "relaxed_positions_A": [[-0.18, 10.18, 7.23], [-4.86, 5.69, 6.77], [2.59, 7.01, 8.02], [1.55, 9.27, 8.55], [-5.65, 5.21, 8.81], [-1.19, 6.99, 9.54], [-0.0, 8.84, 10.19], [-4.31, 4.65, 10.61], [2.89, 6.56, 11.41], [1.22, 8.38, 12.05], [-5.73, 4.3, 12.68], [-1.43, 6.23, 13.5], [0.0, 7.95, 13.93], [-4.08, 3.87, 14.56], [0.0, 11.59, 15.19], [1.43, 7.41, 15.62], [2.87, 9.34, 16.44], [-7.39, 5.26, 17.06], [0.0, 7.09, 17.69], [-4.3, 3.12, 18.51], [0.0, 10.73, 18.94], [1.65, 6.66, 19.57], [2.87, 8.48, 20.2], [1.43, 10.2, 20.63], [0.0, 6.23, 21.45], [-1.65, 8.05, 22.08], [0.0, 9.87, 22.7], [1.43, 5.9, 23.52], [2.87, 7.62, 23.96], [1.65, 9.44, 24.58], [-5.73, 5.37, 25.21], [-1.4, 7.12, 25.61], [-0.07, 9.11, 26.45], [-4.45, 4.88, 27.04], [2.98, 6.67, 27.96], [1.51, 8.72, 28.38], [-5.62, 4.48, 28.98], [-1.49, 6.39, 29.9], [0.43, 8.15, 30.32], [-4.31, 3.71, 30.65], [2.69, 4.28, 7.23], [6.6, 5.69, 6.77], [-3.15, 7.01, 8.02], [4.42, 3.37, 8.55], [5.82, 5.21, 8.81], [-6.92, 6.99, 9.54], [2.86, 2.94, 10.19], [-1.44, 10.55, 10.61], [-2.85, 6.56, 11.41], [-4.52, 8.38, 12.05], [5.73, 4.3, 12.68], [-7.17, 6.23, 13.5], [2.87, 2.05, 13.93], [-1.22, 9.77, 14.56], [2.87, 5.69, 15.19], [-4.3, 7.41, 15.62], [-2.87, 9.34, 16.44], [4.08, 5.26, 17.06], [-5.73, 7.09, 17.69], [-1.43, 9.02, 18.51], [2.87, 4.83, 18.94], [-4.08, 6.66, 19.57], [-2.87, 8.48, 20.2], [4.3, 4.3, 20.63], [-5.73, 6.23, 21.45], [1.22, 2.15, 22.08], [2.87, 3.97, 22.7], [-4.3, 5.9, 23.52], [-2.87, 7.62, 23.96], [4.52, 3.54, 24.58], [5.73, 5.37, 25.21], [1.46, 1.2, 25.64], [2.67, 3.31, 26.41], [7.03, 5.13, 27.09], [-2.79, 6.69, 27.64], [-4.22, 8.68, 28.21], [5.87, 4.36, 28.88], [-6.62, 6.32, 29.84], [-5.06, 7.98, 30.22], [-1.38, 9.68, 30.61], [-3.05, 4.28, 7.23], [0.87, 5.69, 6.77], [-0.28, 1.11, 8.02], [-1.32, 3.37, 8.55], [0.08, 5.21, 8.81], [4.55, 6.99, 9.54], [-2.87, 2.94, 10.19], [1.43, 4.65, 10.61], [0.02, 0.66, 11.41], [-1.65, 2.48, 12.05], [0.0, 4.3, 12.68], [4.3, 6.23, 13.5], [-2.87, 2.05, 13.93], [1.65, 3.87, 14.56], [-2.87, 5.69, 15.19], [-1.43, 1.51, 15.62], [0.0, 3.44, 16.44], [-1.65, 5.26, 17.06], [5.73, 7.09, 17.69], [1.43, 3.12, 18.51], [-2.87, 4.83, 18.94], [7.39, 6.66, 19.57], [0.0, 2.58, 20.2], [-1.43, 4.3, 20.63], [5.73, 6.23, 21.45], [4.08, 8.05, 22.08], [-2.87, 3.97, 22.7], [7.17, 5.9, 23.52], [0.0, 1.72, 23.96], [-1.22, 3.54, 24.58], [0.0, 5.37, 25.21], [4.24, 7.02, 25.7], [-2.82, 2.99, 26.5], [1.01, 5.06, 27.18], [0.45, 0.73, 27.91], [-1.33, 2.54, 28.56], [-0.4, 4.58, 28.98], [4.55, 5.98, 29.87], [5.4, 8.02, 29.7], [1.49, 4.72, 30.28], [4.4, 6.03, 46.99], [-4.59, 8.52, 46.69], [-6.6, 5.66, 46.53], [1.55, 2.15, 46.1], [6.22, 5.6, 45.41], [3.39, 4.69, 45.24], [-6.24, 6.22, 44.12], [1.95, 2.77, 43.83], [-0.23, 11.52, 43.9], [5.2, 4.25, 43.62], [6.49, 5.97, 42.09], [-6.45, 5.98, 41.59], [4.43, 6.04, 40.72], [0.1, 0.15, 40.22], [1.43, 1.93, 38.81], [6.87, 6.49, 38.41], [4.71, 3.44, 38.34], [4.28, 5.87, 38.13], [-5.33, 7.43, 37.22], [0.43, 0.62, 36.96], [5.18, 4.14, 36.01], [4.73, 6.56, 35.77], [2.6, 3.55, 35.76], [-6.33, 6.11, 35.38], [-5.0, 7.9, 34.01], [5.03, 3.92, 33.33], [1.56, 2.15, 32.68], [2.88, 4.08, 32.15], [1.53, 8.0, 46.99], [1.15, 4.59, 46.69], [-0.87, 1.72, 46.53], [-1.32, 4.12, 46.1], [3.35, 7.57, 45.41], [0.52, 6.65, 45.24], [-0.5, 2.28, 44.12], [-0.92, 4.74, 43.83], [5.51, 7.58, 43.9], [2.34, 6.22, 43.62], [3.62, 7.93, 42.09], [-0.71, 2.05, 41.59], [1.56, 8.0, 40.72], [-2.77, 2.12, 40.22], [-1.44, 3.9, 38.81], [4.0, 8.45, 38.41], [1.84, 5.4, 38.34], [1.41, 7.84, 38.13], [0.41, 3.49, 37.23], [-2.44, 2.58, 36.96], [2.28, 6.13, 36.01], [1.87, 8.55, 35.78], [-0.3, 5.53, 35.76], [-0.59, 2.19, 35.37], [0.77, 4.0, 34.05], [2.14, 6.03, 33.4], [-1.23, 4.11, 32.59], [0.12, 6.07, 32.01], [-1.33, 9.97, 46.99], [-1.72, 6.55, 46.69], [-3.74, 3.69, 46.53], [-4.19, 6.08, 46.1], [0.48, 9.53, 45.41], [-2.34, 8.62, 45.24], [-3.37, 4.25, 44.12], [-3.79, 6.7, 43.83], [2.64, 9.55, 43.9], [-0.53, 8.18, 43.62], [0.75, 9.9, 42.09], [-3.58, 4.01, 41.59], [-1.31, 9.97, 40.72], [-5.64, 4.08, 40.22], [-4.31, 5.86, 38.81], [1.13, 10.42, 38.41], [-1.02, 7.37, 38.34], [-1.45, 9.81, 38.13], [-2.48, 5.45, 37.22], [-5.29, 4.55, 36.96], [-0.57, 8.09, 36.01], [-1.0, 10.51, 35.78], [-3.14, 7.46, 35.74], [-3.46, 4.15, 35.36], [-2.12, 5.93, 33.94], [-0.71, 7.89, 33.38], [-4.12, 6.1, 32.59], [-2.7, 7.97, 32.01]], "largest_force_eV_per_A": 0.078}, "notes_on_the_results": {"warnings": ["The crystals have begun to react or mix, and the values include that. These atoms have lost at least half of their shortest bonds to their own crystal, and are bonded to the other: 1 S of AgGaS₂ (from Ga to Nb)."]}, "run_times": ["structure search with the learned potential PET-MAD and D3 (204 atoms): 697 s on 16 vCPUs (AMD EPYC).", "r²SCAN+rVV10 potentials and edges of a bulk crystal in our DFT code (8 atoms): 6 s on 16 vCPUs (AMD EPYC).", "HSE06 band edges of a bulk crystal in our DFT code (8 atoms): 11 s on 16 vCPUs (AMD EPYC).", "r²SCAN+rVV10 relaxation of a slab in our DFT code, 7 runs (84 to 204 atoms): 93 to 1,374 s each on 16 vCPUs (Intel Xeon).", "r²SCAN+rVV10 single point of a slab in our DFT code, 3 runs (204 atoms): 222 to 468 s each on 60 vCPUs (AMD EPYC, Intel Xeon).", "r²SCAN+rVV10 single point of a slab in our DFT code, 4 runs (84 to 120 atoms): 110 to 498 s each on 16 vCPUs (AMD EPYC, Intel Xeon)."]}